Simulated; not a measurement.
{"property": "local vibrational modes of a defect", "host": "monoclinic HfO₂", "formula": "HfO2", "defect": "Lu on a site of Hf paired with Si on a site of Hf", "symbol": "Lu_Hf–Si_Hf", "charge": "-1", "space_group_of_the_host": "P2_1/c", "series": ["Local modes of Si on a site of Hf paired with another defect, in monoclinic HfO₂", "Local modes of Lu_Hf–Si_Hf in monoclinic HfO₂, by charge", "Local modes of Lu_Hf–Si_Hf(-1) across hosts"], "method": "Every value is calculated by DFT, and not measured, in the plane-wave PAW program VASP 6.6.1, and is in the meta-GGA r²SCAN unless it's under another method's name. The cell has 96 sites, on the lattice of r²SCAN in our DFT code, with one mean-value k-point, a cutoff of 500 eV and the PAW files Hf_sv_GW, Lu, O_GW_new and Si. Its charge has a uniform background, and its forces no correction for that. Each run began with a rough one in PBEsol, from neutral atoms, whose mismatch in charge can set off a BRMIX warning there. The form and spin that it starts from were the lowest at this charge in HSE06, in a search of many sites, shapes and spins in our DFT code, on an earlier build, in which this charge is stable for some Fermi levels. That leaves out states whose carrier spreads into the host's bands. Such a search misses a lower form in about 4% of cases. r²SCAN relaxed that start, and moved the light atom (Si#1) by ±0.02 Å along three axes. The other force constants began as the perfect supercell's in r²SCAN, with guessed springs for new bonds. Those that a local mode needs were then calculated, by further moves along it, until at least 95% of it lay along calculated moves. That analysis is by our own code. To compare methods, the screened hybrid HSE06 and the GGAs PBEsol and RPBE were each set to relax the defect in that cell, and to move it there along the highest of those modes, up to three (only the highest of a degenerate set), allowing for a small change in their shape. All keep that one lattice. Each method's own would change its values. There is no dispersion term, spin–orbit coupling, temperature or zero-point expansion of the lattice.", "lab_check": "For modes of heavier atoms, r²SCAN passed a check against 45 measured lines in semiconductors, with none in an oxide. It found no mode for one. Its harmonic values of the rest were 2.0% off on average and 9% at worst, and its changes between defects in one host were 8% off, with the right sign in 269 of the 270 that were over 3%. HSE06 was about 2% off, and PBEsol and RPBE 3 to 4% too low. Over both H and heavier atoms, 45 isotope shifts were 4.6% off. Most of the measured lines were read in abstracts, reviews and tables, and no mode in a gap of the host's bands was among them.", "known_error": "In 95 defects in oxides, nitrides and other crystals with wide gaps, a cell of about twice this size changed local modes by 0.5% on average and 2.6% at most, but for one that relaxed otherwise. A 2×2×2 k-mesh changed those of about 120 defects by 0.2% on average and 3% at most. Harder PAW files at 950 eV changed 115 defects' modes by 0.5% on average and 7% at most. Moving every atom changed three defects' by at most 0.2%. A mode near a band's edge can count as local in one cell and not in another, and one can be missed if it's weakly localised, above all in a gap, or if it lies mostly on a displaced neighbour. Under 1,000 cm⁻¹ HSE06's values, which come from its forces, are now and then rough. ", "definitions": "A local mode here lies outside the perfect crystal's phonon bands (over 1% above their top, or in a gap and 2.5% clear of them), and has at least 30% of its kinetic energy on the light atoms and their neighbours. The defect's other atoms may have modes of their own, which are given apart, and only where they were calculated and lie over 2% above the bands. The point group is that of the atoms within about 3 Å of the defect, to 0.05 Å. Modes that it makes degenerate are given as one, at their mean, since the cell's shape and its k-points can split them, and can lower the point group too. Wavenumbers are harmonic unless they're called anharmonic, and are for each element's commonest isotope. Whether a mode shows in infrared absorption or Raman scattering isn't calculated. A light atom's force constants and own wavenumbers are with every other atom held, along its three principal axes, and aren't lines of a spectrum. Its quartiles are those of the wavenumbers among which its kinetic energy along that axis is shared once all atoms move. Inside the host's bands these are rough, since they rest mostly on the perfect crystal's force constants, and are no sharp lines. A small v is a vacancy.", "structure_in_r²SCAN": {"shape": "One Si lies 0.57 Å from a 7-fold site of Hf, with 4 O at 1.63 to 1.70 Å. One Lu lies on a 7-fold site of Hf, with 7 O at 2.13 to 2.31 Å. Those two atoms are 3.01 Å apart.", "point_group": "C1", "atoms_Å": {"Si#1": "0.000 0.000 0.000", "O#2": "1.268 -0.992 0.251", "O#3": "0.603 1.372 -0.724", "O#4": "-0.049 0.606 1.578", "O#5": "-1.040 -0.949 -0.959", "Lu#6": "1.910 -0.338 2.299"}, "largest_force_left_eV/Å": 0.006}, "electrons_in_r²SCAN": {"net_spin_μB": 0, "least_gap_within_one_spin_at_the_k_point_eV": 4.77, "energies_of_other_net_spins_above_it_unrelaxed_eV": {"2 μB": 4.8}}, "top_of_the_host's_phonon_bands_in_r²SCAN": "820 cm⁻¹, from the force constants of a perfect cell of 144 sites. Those lack the long-range field of the longest longitudinal optical waves, which may lie higher, or in a gap. Without that field a gap among the optical bands can also close, and a mode in it then isn't listed.", "local_modes": [{"r²SCAN_wavenumber_cm⁻¹": 966, "degeneracy": 1, "lies": "18% above the host's phonon bands", "motion": "It mainly stretches O#2–Si#1.", "shares_of_its_kinetic_energy": {"O#2": 0.74, "Si#1": 0.18, "O#4": 0.03}, "moves_for_a_longest_of_1": {"Si#1": "-0.28 0.23 -0.09", "O#2": "0.74 -0.67 0.02", "O#3": "0.01 0.06 -0.04", "O#4": "-0.06 0.11 0.16", "O#5": "-0.03 -0.03 -0.03"}, "changes_of_bonds_with_those_moves": {"Si#1–O#2": 1.36, "Si#1–O#4": 0.18}, "isotopes_in_r²SCAN": [{"change": "³⁰Si in place of ²⁸Si at Si#1", "wavenumber_cm⁻¹": 960, "shift_cm⁻¹": -5.6}, {"change": "¹⁸O in place of ¹⁶O at O#2", "wavenumber_cm⁻¹": 926, "shift_cm⁻¹": -40.3}], "by_method_cm⁻¹": {"r²SCAN": 966, "HSE06": 965, "PBEsol": 936, "RPBE": 949}, "methods'_range_as_%_of_their_mean": 3.1}, {"r²SCAN_wavenumber_cm⁻¹": 862, "degeneracy": 1, "lies": "5% above the host's phonon bands, but so near them that the longest longitudinal optical waves, which the cell lacks, may reach it", "motion": "It mainly stretches O#3–Si#1.", "shares_of_its_kinetic_energy": {"O#3": 0.54, "Si#1": 0.23, "O#4": 0.09}, "moves_for_a_longest_of_1": {"Si#1": "-0.11 -0.48 0.05", "O#3": "0.29 0.78 -0.56", "O#4": "-0.11 0.18 0.35", "O#5": "0.05 0.07 0.03"}, "changes_of_bonds_with_those_moves": {"Si#1–O#2": -0.19, "Si#1–O#3": 1.44, "Si#1–O#4": 0.52, "Si#1–O#5": -0.39}, "isotopes_in_r²SCAN": [{"change": "³⁰Si in place of ²⁸Si at Si#1", "wavenumber_cm⁻¹": 856, "shift_cm⁻¹": -6.5}, {"change": "¹⁸O in place of ¹⁶O at O#3", "wavenumber_cm⁻¹": 839, "shift_cm⁻¹": -23.0}], "by_method_cm⁻¹": {"r²SCAN": 862, "HSE06": 869, "PBEsol": 831, "RPBE": 840}, "methods'_range_as_%_of_their_mean": 4.5}], "light_atoms_in_r²SCAN": [{"atom": "Si#1", "neighbours_Å": {"O#2": 1.63, "O#3": 1.664, "O#4": 1.691, "O#5": 1.703}, "principal_axes": [{"axis": "-0.58 0.69 -0.44", "force_constant_eV/Å²": 40.5, "own_wavenumber_cm⁻¹": 628, "quartiles_cm⁻¹": [370, 520, 810]}, {"axis": "-0.41 -0.71 -0.58", "force_constant_eV/Å²": 37.3, "own_wavenumber_cm⁻¹": 602, "quartiles_cm⁻¹": [360, 560, 750]}, {"axis": "0.71 0.16 -0.69", "force_constant_eV/Å²": 29.0, "own_wavenumber_cm⁻¹": 531, "quartiles_cm⁻¹": [270, 450, 690]}]}], "bonds_by_method_Å": {"mean from Si#1 to O#2, O#3 and O#4": {"r²SCAN": 1.662, "HSE06": 1.659, "PBEsol": 1.674, "RPBE": 1.673}}, "host_crystal": {"primitive_cell_Å": ["5.1136 0.0000 -0.0068", "0.0000 5.1816 0.0000", "-0.8647 0.0000 5.2237"], "supercell_matrices": {"96 sites": [[0, 0, -2], [2, 0, 1], [-1, -2, 0]]}}, "run_times": ["r²SCAN relaxation, force constants and local modes, in VASP, in the small cell (96 atoms): 9,176 s on 16 vCPUs (AMD EPYC).", "HSE06 relaxation and displacements, in VASP, in the small cell (96 atoms): 5,947 s on 32 vCPUs (AMD EPYC).", "PBEsol relaxation and displacements, in VASP, in the small cell (96 atoms): 2,004 s on 16 vCPUs (AMD EPYC).", "RPBE relaxation and displacements, in VASP, in the small cell (96 atoms): 3,375 s on 16 vCPUs (AMD EPYC).", "r²SCAN single point at another spin, in VASP, in the small cell (96 atoms): 386 s on 32 vCPUs (AMD EPYC)."]}